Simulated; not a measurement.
{"formula": "Ca5Sb3F", "space_group": "I4/mcm", "property": "band gap", "method": {"name": "HSE06, without phonons or spin–orbit coupling, but for the values that name the coupling", "program": "dft", "known_error": "In our tests on 150 semiconductors to which it gave 1 to 4 eV, HSE06 missed the measured gap by 0.3 eV on average, and was up to about 1 eV too narrow in ionic ones."}, "notes": ["The change that spin–orbit coupling makes to the gap is from HSE06 made self-consistent with it.", "In our tests on 16 gaps under 4 eV, HSE06 with the coupling was 0.2 eV narrower than measured on average, and it can be 1 eV narrower in an ionic crystal.", "Coordinates of k are in the reciprocal axes of the conventional cell."], "values": {"band_gap_eV": 1.0, "gap_type": "indirect", "valence_top_at": "Γ", "conduction_bottom_at": "zone-boundary point k = (0.5, 0.5, 0)", "least_direct_gap_eV": 1.1, "least_direct_gap_at": "Γ", "band_gap_with_spin_orbit_eV": 0.8, "least_direct_gap_with_spin_orbit_eV": 0.9}, "structure": {"cell": {"a": 8.442, "c": 13.827}, "sites": [["Ca", "4c", 0, 0, 0], ["Ca", "16l", 0.148, 0.648, 0.1411], ["Sb", "4a", 0, 0, 0.25], ["Sb", "8h", 0.3438, 0.8438, 0], ["F", "4b", 0, 0.5, 0.25]], "relaxed_in": "r²SCAN+rVV10", "starting_structure": "a guess, made by putting other elements into another crystal's structure, and relaxing or resizing it with learned potentials"}, "ground_state": {"method": "r²SCAN+rVV10", "program": "dft", "energy_above_hull_meV_per_atom": 0, "band_gap_eV": 0.78, "band_gap_with_spin_orbit_eV": 0.61, "magnetic_order": "none"}, "run_times": {"this_property": ["HSE06 single point with band energies (18 atoms, 32 k-points, bands at 3 k-points): 51 s on 16 vCPUs (AMD EPYC).", "HSE06 single point (18 atoms, 2×2×2 k-mesh): 12 s on 16 vCPUs (AMD EPYC).", "HSE06+SOC single point (18 atoms, 2×2×2 k-mesh): 67 s on 16 vCPUs (AMD EPYC).", "Together these used 35 vCPU-minutes."]}}